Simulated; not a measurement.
{"property": "ideal shear strength", "host": "TiN", "host_structure": "rock-salt", "load": "shear on (0 0 1) along [1 1 0]", "series": ["Ideal strengths of rock-salt TiN", "The ideal strength of rock-salt crystals in shear on (0 0 1) along [1 1 0]"], "definition": "The crystal's (0 0 1) planes, whose normal is z, are sheared evenly towards [1 1 0], which is x, with its atoms and the other five stresses relaxed. The ideal strength is the first peak of the true stress against the engineering strain, along a path that keeps the cell's periodicity and the symmetry that the load leaves. It is an upper bound for a crystal with no defects, and real ones usually fail far below it.", "method": "r²SCAN, PBEsol and RPBE each relaxed the crystal and followed its own path, in VASP 6.6.1 (a patched build), in a cell of 2 atoms with 8,000 k-points and Methfessel–Paxton smearing of 0.2 eV. All values are from plane waves to 600 eV and the PAW datasets Ti_sv_GW and N_GW_new. Stresses were corrected for the basis's Pulay stress. An optimiser of ours relaxed whatever the load's symmetry leaves free, until what was left should change the stress by about 1% or 0.02 GPa, though a point, even the peak, can be some 6% high where the crystal is about to give way. The highest point was then nudged, within that symmetry, and relaxed again more tightly. A fall of under 2% or 0.12 GPa isn't counted as a peak. The peak is the highest calculated point, so its strain can be off by half a step, and its stress can be about 2% low. The runs had no spin, and at the highest stress a start from parallel moments found no lower state. r²SCAN's path was tested near its highest stress, and further back if it was unstable there. The test took the phonons by finite displacements (Phonopy), at the 16 wavevectors of a supercell of 32 atoms with 216 k-points, and long waves in every direction from the elastic constants under that stress. It misses instabilities at other wavevectors, and any that has healed by that strain. Wavevectors are in the conventional cell's reciprocal vectors. There is no spin–orbit coupling, zero-point motion or temperature.", "known_errors": "On the cases calculated so far, the main method missed its check against published measurements, most of them taken from abstracts or at second hand: a crystal's lowest limit in shear differed from the stress at an indenter's first pop-in by 38% (1.9 GPa) at the median of 22 crystals, and was the higher in 12, and the order was right in 83% of the pairs whose measurements differ by over 30%. In a sample of cases, a finer k-mesh with less smearing moved most peaks by under 1%, but several metals' by up to 7%. Where a curve pauses, the mesh can also decide whether that pause counts as the first peak, and so change the value severalfold. Single points in a second code, our DFT code, on the same structures gave most peak stresses within 2%, and all over 1 GPa within 6%. A metal's first slope is less certain than its peak. ", "peak_stress_GPa": {"r2SCAN": 36.4, "PBEsol": 36.3, "RPBE": 31.9}, "agreement": "The methods span 4.5 GPa, or 13% of their mean size.", "strain_at_the_peak_percent": {"r2SCAN": 28.0, "PBEsol": 28.0, "RPBE": 28.0}, "how_the_path_ends": {"r2SCAN, PBEsol and RPBE": "The stress passes through a smooth peak."}, "earlier_instability": "In r²SCAN no tested phonon or long wave is clearly unstable at a strain of 24.5%, where the stress is 98% of its highest.", "peak_stress_over_modulus_under_this_load_r2SCAN": 0.198, "unstrained_crystal": {"space_group": "Fm-3m (225)", "conventional_cell_to_which_the_indices_refer": {"r2SCAN": {"a_ang": 4.231}, "PBEsol": {"a_ang": 4.204}, "RPBE": {"a_ang": 4.273}}, "modulus_under_this_load_from_the_elastic_constants_r2SCAN_GPa": 184, "the_same_from_a_parabola_through_the_path's_first_three_points_r2SCAN_GPa": 185, "structure_r2SCAN": {"cell_ang": [[1.496, 1.496, 2.116], [1.496, -1.496, 2.116], [2.992, 0.0, 0.0]], "atoms_ang": ["Ti 0.000 0.000 0.000", "N 2.992 0.000 2.116"]}}, "path_r2SCAN": {"columns": ["strain_percent", "stress_GPa", "energy_meV_per_atom", "volume_change_percent", "strain_along_z_percent", "the_Ti–N_bond_that_stretches_most_ang"], "rows": ["0.0 | 0.0 | 0.0 | 0.0 | 0.0 | 2.116", "1.4 | 2.58 | 1.1 | 0.0 | 0.0 | 2.116", "3.5 | 6.39 | 6.6 | 0.0 | 0.0 | 2.118", "7.0 | 12.5 | 26.2 | 0.0 | 0.1 | 2.124", "10.5 | 18.5 | 58.4 | 0.0 | 0.3 | 2.134", "14.0 | 24.2 | 103.1 | 0.1 | 0.6 | 2.15", "17.5 | 29.3 | 159.4 | 0.2 | 1.2 | 2.173", "21.0 | 33.3 | 225.8 | 0.4 | 2.0 | 2.203", "24.5 | 35.8 | 299.2 | 0.8 | 3.1 | 2.242", "28.0 | 36.4 | 375.7 | 1.5 | 4.6 | 2.291", "31.5 | 35.2 | 450.7 | 2.5 | 6.5 | 2.35"]}, "tests_of_stability_r2SCAN": {"columns": ["strain_percent", "lowest_phonon", "stiffness_of_the_softest_long_wave_GPa"], "rows": ["24.5 | 1.38 THz at q = (0.5, 0, 0.5) | 32.4"]}, "path_PBEsol_strain_percent_and_stress_GPa": "0.0 0.0; 1.4 2.47; 3.5 6.12; 7.0 12.0; 10.5 17.7; 14.0 23.3; 17.5 28.3; 21.0 32.4; 24.5 35.2; 28.0 36.3; 31.5 35.8; 35.0 33.6", "path_RPBE_strain_percent_and_stress_GPa": "0.0 0.0; 1.4 2.29; 3.5 5.69; 7.0 11.2; 10.5 16.5; 14.0 21.6; 17.5 26.1; 21.0 29.6; 24.5 31.6; 28.0 31.9; 29.8 31.3; 31.5 30.3", "at_the_highest_stress_r2SCAN": {"space_group": "C2/m (12)", "stresses_xx_yy_zz_yz_xz_xy_GPa_tension_positive": [0.01, 0.02, 0.04, 0.0, 36.4, 0.0], "bonds_in_the_cell_with_their_lengths_unstrained_and_here_ang": ["2 Ti–N: 2.12 to 2.29", "4 Ti–N: 2.12 to 2.08"], "structure": {"cell_ang": [[2.038, 1.503, 2.214], [2.038, -1.503, 2.214], [2.89, 0.0, 0.0]], "atoms_ang": ["Ti 0.000 0.000 0.000", "N 3.483 0.000 2.214"]}}, "run_times": ["r²SCAN relaxation of the crystal, in VASP (2 atoms): 165 s on 16 vCPUs (AMD EPYC).", "r²SCAN relaxations along the path, in VASP, 2 runs (2 atoms): 1,218 to 1,332 s each on 16 vCPUs (AMD EPYC).", "r²SCAN single point at the peak, and a trial of moments, in VASP (2 atoms): 608 s on 16 vCPUs (AMD EPYC).", "r²SCAN phonons and stiffness of the unstrained crystal, in VASP (32 atoms): 1,745 s on 32 vCPUs (AMD EPYC).", "r²SCAN phonons and stiffness of the strained crystal, in VASP (32 atoms): 8,139 s on 32 vCPUs (AMD EPYC).", "PBEsol relaxation of the crystal, in VASP (2 atoms): 27 s on 16 vCPUs (AMD EPYC).", "PBEsol relaxations along the path, in VASP (2 atoms): 979 s on 16 vCPUs (AMD EPYC).", "RPBE relaxation of the crystal, in VASP (2 atoms): 20 s on 16 vCPUs (AMD EPYC).", "RPBE relaxations along the path, in VASP (2 atoms): 1,140 s on 16 vCPUs (AMD EPYC)."]}